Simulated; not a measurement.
{"series": "Reactions of HfF4 in the gas: insertion at Hf–F", "what_changes": "the other molecule", "about": "These values are gathered from the members' own records, and the series may have further members that aren't given here. A pair of members is compared in the methods that have both. The methods disagree on it if two put it in opposite orders, each by more than any stated margin, and it's otherwise too close to tell if one is within that margin. Signs are counted likewise. A percentage is null where the mean size is within the margin. Agreement between methods doesn't show that they're right.", "quantities": [{"quantity": "the reaction's enthalpy at 298 K, in kJ/mol", "methods_and_checks": ["Single points in def2-TZVPD in PySCF, on ωB97X-D3(BJ) structures (or in a few cases ωB97X-V's) that the learned potential OrbMol-v2 proposed, with harmonic thermal terms. Each is one reaction of free molecules in the gas, which was listed by rule, and the pair may react faster in another way. Against measurements on small molecules, ωB97M-V missed three of our five marks. Its reaction enthalpies are off by 7 kJ/mol on average (8%) in 27 cases with no transition metal, which passed, and by 20 (24%) in 14 with one, which missed. Its 16 rates of abstraction are off threefold on average, which passed. Its 12 other rates are off twentyfold, and their changes between like cases by 106%, which missed. The worst are its only two of transition metals: Ti(NMe2)4 with NH3 is ten million times too slow, for no known reason, and Fe(CO)4 with H2, which changes spin, 20,000 times too fast. Its 20 activation energies are off by 7 kJ/mol (42%), which missed. In that order CCSD(T), which lacks that Ti case, is off by 6%, 16%, elevenfold, eightfold and 21%. Four more cases have no calculated rate. Nearly all the rates are of silanes and germanes, and none is of Mo, W, Ru, Rh or Ir, nor of an exchange between centres, a silylation, an addition to an oxo or a transfer of O."], "members": [{"member": "HfF4 + GeH2 → Hf(GeH2F)F3", "note": "Its own record has doubts.", "ωB97M-V": -55.6, "PW6B95-D3(BJ)": -59.4, "PBE0-D3(BJ)": -63.6, "r²SCAN-D4": -72.4}, {"member": "HfF4 + SiCl2 → Hf(SiCl2F)F3", "note": "Its own record has doubts.", "ωB97M-V": -51.2, "PW6B95-D3(BJ)": -59.8, "PBE0-D3(BJ)": -66.7, "r²SCAN-D4": -70.4}, {"member": "HfF4 + SiF2 → Hf(SiF3)F3", "note": "Its own record has doubts. ", "ωB97M-V": -45.2, "PW6B95-D3(BJ)": -56.9, "PBE0-D3(BJ)": -68.8, "r²SCAN-D4": -70.1}, {"member": "HfF4 + SiH2 → Hf(SiH2F)F3", "note": "Its own record has doubts.", "ωB97M-V": -111.5, "PW6B95-D3(BJ)": -125.1, "PBE0-D3(BJ)": -134.1, "r²SCAN-D4": -134.0}, {"member": "HfF4 + SiHCl → Hf(SiHClF)F3", "note": "Its own record has doubts.", "ωB97M-V": -92.9, "PW6B95-D3(BJ)": -103.2, "PBE0-D3(BJ)": -109.1, "r²SCAN-D4": -113.5}], "agreement": {"margin": 4.0, "all methods": {"on_each_member's_sign": {"agree": 5, "disagree": 0}, "on_each_pair's_order": {"agree": 7, "disagree": 1, "too_close_to_tell": 2}}, "PW6B95-D3(BJ) against ωB97M-V": {"on_each_member's_sign": {"agree": 5, "disagree": 0}, "on_each_pair's_order": {"agree": 7, "disagree": 0, "too_close_to_tell": 3}, "mean_difference": -9.6, "mean_absolute_difference_as_percent_of_the_mean_size": 13.5, "mean_absolute_difference_in_changes_between_members_as_percent_of_their_mean_size": 13.0}, "PBE0-D3(BJ) against ωB97M-V": {"on_each_member's_sign": {"agree": 5, "disagree": 0}, "on_each_pair's_order": {"agree": 7, "disagree": 1, "too_close_to_tell": 2}, "mean_difference": -17.2, "mean_absolute_difference_as_percent_of_the_mean_size": 24.1, "mean_absolute_difference_in_changes_between_members_as_percent_of_their_mean_size": 22.0}, "r²SCAN-D4 against ωB97M-V": {"on_each_member's_sign": {"agree": 5, "disagree": 0}, "on_each_pair's_order": {"agree": 7, "disagree": 0, "too_close_to_tell": 3}, "mean_difference": -20.8, "mean_absolute_difference_as_percent_of_the_mean_size": 29.2, "mean_absolute_difference_in_changes_between_members_as_percent_of_their_mean_size": 11.2}}}, {"quantity": "the enthalpy of the fastest path's highest saddle over the free reactants at 298 K, in kJ/mol", "methods_and_checks": ["Single points in def2-TZVPD in PySCF, on ωB97X-D3(BJ) structures (or in a few cases ωB97X-V's) that the learned potential OrbMol-v2 proposed, with harmonic thermal terms. Each is one reaction of free molecules in the gas, which was listed by rule, and the pair may react faster in another way. Against measurements on small molecules, ωB97M-V missed three of our five marks. Its reaction enthalpies are off by 7 kJ/mol on average (8%) in 27 cases with no transition metal, which passed, and by 20 (24%) in 14 with one, which missed. Its 16 rates of abstraction are off threefold on average, which passed. Its 12 other rates are off twentyfold, and their changes between like cases by 106%, which missed. The worst are its only two of transition metals: Ti(NMe2)4 with NH3 is ten million times too slow, for no known reason, and Fe(CO)4 with H2, which changes spin, 20,000 times too fast. Its 20 activation energies are off by 7 kJ/mol (42%), which missed. In that order CCSD(T), which lacks that Ti case, is off by 6%, 16%, elevenfold, eightfold and 21%. Four more cases have no calculated rate. Nearly all the rates are of silanes and germanes, and none is of Mo, W, Ru, Rh or Ir, nor of an exchange between centres, a silylation, an addition to an oxo or a transfer of O."], "members": [{"member": "HfF4 + SiH2 → Hf(SiH2F)F3", "note": "Its own record has doubts.", "ωB97M-V": -101.8, "PW6B95-D3(BJ)": -114.2, "PBE0-D3(BJ)": -120.0, "r²SCAN-D4": -124.6}, {"member": "HfF4 + SiHCl → Hf(SiHClF)F3", "note": "Its own record has doubts.", "ωB97M-V": -73.3, "PW6B95-D3(BJ)": -82.9, "PBE0-D3(BJ)": -89.5, "r²SCAN-D4": -94.6}], "agreement": {"margin": 4.0, "all methods": {"on_each_member's_sign": {"agree": 2, "disagree": 0}, "on_each_pair's_order": {"agree": 1, "disagree": 0}}, "PW6B95-D3(BJ) against ωB97M-V": {"on_each_member's_sign": {"agree": 2, "disagree": 0}, "on_each_pair's_order": {"agree": 1, "disagree": 0}, "mean_difference": -11.0, "mean_absolute_difference_as_percent_of_the_mean_size": 12.6, "mean_absolute_difference_in_changes_between_members_as_percent_of_their_mean_size": 9.8}, "PBE0-D3(BJ) against ωB97M-V": {"on_each_member's_sign": {"agree": 2, "disagree": 0}, "on_each_pair's_order": {"agree": 1, "disagree": 0}, "mean_difference": -17.2, "mean_absolute_difference_as_percent_of_the_mean_size": 19.6, "mean_absolute_difference_in_changes_between_members_as_percent_of_their_mean_size": 7.0}, "r²SCAN-D4 against ωB97M-V": {"on_each_member's_sign": {"agree": 2, "disagree": 0}, "on_each_pair's_order": {"agree": 1, "disagree": 0}, "mean_difference": -22.0, "mean_absolute_difference_as_percent_of_the_mean_size": 25.2, "mean_absolute_difference_in_changes_between_members_as_percent_of_their_mean_size": 5.3}}}]}